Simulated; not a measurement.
{"formula": "FrRbVS3", "space_group": "C2/m", "property": "effective masses", "method": {"name": "r²SCAN+rVV10 without spin–orbit coupling or phonons, as the bare bands' conductivity masses, averaged over each edge's carriers at 300 K", "program": "The DFT code and BoltzTraP2 26.3.1"}, "notes": ["A carrier's mass is the harmonic mean over directions.", "The distance to the next band is the least at one k-point, among the states within 0.1 eV of the edge.", "Values are capped at 50 mₑ. A heavier mass is only rough, and the interpolation's noise can make it far too light.", "Coordinates of k are in the reciprocal axes of the conventional cell.", "The remaining notes are on the crystal's structure and ground state.", "Nearly all the compounds of Fr from which the hull is built are copies of like elements' compounds, so a missing competing phase is likelier than usual."], "caution": "Some of these results are doubtful; see the notes after them.", "structure": {"cell": {"a": 13.677, "b": 7.113, "c": 9.94, "beta": 127.9}, "sites": [["Fr", "4i", 0.2069, 0, 0.8194], ["Rb", "4i", 0.4207, 0, 0.6514], ["V", "4i", 0.1088, 0, 0.1681], ["S", "4g", 0, 0.2456, 0], ["S", "4i", 0.1132, 0, 0.3871], ["S", "4i", 0.2928, 0, 0.2402]], "relaxed_in": "r²SCAN+rVV10", "starting_structure": "a guess, made by putting other elements into another crystal's structure, with its cell estimated from like compounds, by learned potentials and a fit to DFT's volumes"}, "values": {"electron_mass_mₑ": 4.1, "electron_masses_by_direction_mₑ": {"at 19° from the normal to the bc plane": 2.2, "at 19° from c": 5.2, "along b": 13}, "electron_density_of_states_mass_mₑ": 4.1, "effective_density_of_conduction_states_at_300_K_per_cm3": 2.1e+20, "conduction_bottom_at": "Γ", "distance_to_the_next_conduction_band_eV": 0.36, "hole_mass_mₑ": 5.0, "hole_masses_by_direction_mₑ": {"along b": 1.8, "along c": 35, "normal to the bc plane": "over 50"}, "hole_density_of_states_mass_mₑ": 8.9, "effective_density_of_valence_states_at_300_K_per_cm3": 6.7e+20, "valence_top_at": "zone-boundary point k = (0.5, 0.5, −0.5)", "distance_to_the_next_valence_band_eV": 1.23}, "ground_state": {"method": "r²SCAN+rVV10", "program": "dft", "energy_above_hull_meV_per_atom": 0, "magnetic_order": "none"}, "notes_on_the_results": {"notes": ["Holes, whose edge lies at the zone-boundary point k = (0.5, 0.5, −0.5): 1.77 mₑ along b, 35.3 along c and 210 normal to the bc plane, with a harmonic mean of 5.01. Their density-of-states mass, with all bands and valleys, is 8.92 mₑ. At the edge's own wavevector, the next band lies 1.37 eV lower. Among the states within 0.1 eV of the edge, that vertical distance falls to about 1.23 eV.", "The gap of these bands, 0.89 eV, is well under HSE06's with spin–orbit coupling, 2.04, so their edges may be other states than the real ones, or have other shapes.", "The remaining notes are on the crystal's structure and ground state.", "The crystal's relaxation began in space group P-1 with 12 atoms in the primitive cell, and ended within 0.03 Å of the higher symmetry of space group C2/m.", "At its size, the gap in r²SCAN+rVV10 is typically 20 to 40% too narrow, by our tests, and can be under half the real one."], "on_the_method": {"known_error": "We have no test on bands as narrow as its electrons' and holes', whose masses depend strongly on the functional, and whose real carriers often hop as small polarons."}}, "run_times": {"this_property": ["r²SCAN+rVV10 single point with band energies, 4 runs (12 atoms, 80 k-points): from 36 s (bands at 92 k-points) to 92 s (bands at 320 k-points) on 16 vCPUs (Intel Xeon), summing to 3.9 min.", "BoltzTraP2, band interpolation and Boltzmann transport (12 atoms, 4 bands, 357 irreducible k-points): 3 s on 4 vCPUs (AMD EPYC).", "Together these used 63 vCPU-minutes."]}}